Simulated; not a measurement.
{"material": "I-42d MgGeAs₂(100) on I4₁/amd NbBO₄(100)", "family": "junctions of semiconductors and insulators", "design": {"substrate": "NbBO4", "film": "MgGeAs2", "fit": 1}, "method": "One abrupt interface between two stoichiometric slabs in vacuum, at 0 K, with the film strained to the substrate. Indices are on the axes of each space group's standard setting. Each crystal was relaxed beforehand in r²SCAN+rVV10 in VASP. The learned potential PET-MAD ranked its faces and endings, and with D3 chose the arrangement, and but for magnetic metals and some other magnets set the film's thinning and inner displacements and each slab's far face, which DFT holds as they are. r²SCAN+rVV10 in our DFT code (PAW, 480 eV, dipole correction) relaxed up to 6 Å on each side of the interface, and the same atoms of each slab alone, for up to three pairs of endings. The values are those of the pair with the highest work of separation less the cost of its two cuts, which is the potential's less what the bare slabs gain in DFT. Band edges are those of the unstrained bulk crystals in HSE06, plus any spin–orbit shift from r²SCAN in VASP, lined up by the atoms' potentials in each slab's middle, and followed to the interface along any field there.", "check_against_measurements": {"summary": "The valence offsets were compared with published measurements on 103 pairs, whatever face was measured, and the conduction offsets on 40, many of them derived from measured gaps. They were 0.91 and 0.93 eV off (root mean square). Half of the valence offsets were within 0.38 eV, but 19 missed by over 1 eV, and the worst by 3.9 eV. Sorted afterwards, those with a face that is said to be made neutral by a partly filled plane, or with a warning of a field, did no better than predicting no change, and those with a gap of over 6 eV were about 1.2 eV off. The work and the dipole are unchecked. About a fifth of the library was added after this comparison: most of its magnets, ordered alloys and semimetals, every crystal of over 24 atoms, and those with Pr, Nd or a noble gas.", "properties": {"valence offset": {"bar": "missed, with a mean error in a change of 0.92 eV, against a bar of 0.35 and 1.76 for predicting no change", "least_change_taken_as_resolved": "0.95 eV"}, "conduction offset": {"bar": "missed, with a mean error in a change of 0.70 eV, against a bar of 0.35 and 1.42 for predicting no change", "least_change_taken_as_resolved": "0.95 eV"}}}, "warnings": ["Nothing tests how far the two crystals would react in time, or whether this interface could be grown. Other faces, endings or oxygen contents can give very different values."], "caution": "Some of these results are doubtful; see the notes after them.", "substrate": {"formula": "NbBO4", "space_group": "I4_1/amd", "lattice_lengths_A": [6.216, 6.216, 5.482], "face": "(100)", "cells_in_the_ending": 1, "outer_planes_before_relaxing": "O₂, Nb₂B₂O₄ at 1.1 Å, O₂ at 2.2 Å", "on_the_relaxed_bare_face": "each element's outermost atom lies at a depth of 0.0 Å for O, 1.0 Å for B and 1.1 Å for Nb", "hse06_gap_eV": 4.3, "r2scan_rvv10_gap_without_spin_orbit_coupling_eV": 3.18, "spin_orbit_coupling_included": true, "bare_ionisation_energy_eV": 8.84, "bare_electron_affinity_eV": 4.53}, "film": {"formula": "MgGeAs2", "space_group": "I-42d", "lattice_lengths_A": [5.944, 5.944, 11.071], "face": "(100)", "cells_in_the_ending": 1, "outer_planes_before_relaxing": "As₂, Mg₂Ge₂ at 1.5 Å, As₄ at 3.0 Å (the cut goes through a plane of As₄, and leaves it partly filled, with As₂)", "on_the_relaxed_bare_face": "each element's outermost atom lies at a depth of 0.0 Å for As, 1.5 Å for Ge and 1.7 Å for Mg", "note": "The lattice lengths are the unstrained crystal's, and the bare levels the strained film's.", "hse06_gap_eV": 1.51, "r2scan_rvv10_gap_without_spin_orbit_coupling_eV": 1.25, "spin_orbit_coupling_included": true, "bare_ionisation_energy_eV": 5.32, "bare_electron_affinity_eV": 3.81}, "fit": "1 cell of MgGeAs₂(100) on 2 of NbBO₄(100), with [010] along [010], in 68.2 Å² and 208 atoms; the film is strained by +4.6% and −1.0% in the plane and −1.8% along its normal", "values": {"valence_offset_eV": 3.13, "conduction_offset_eV": 0.34, "work_of_separation_J_per_m2": 1.05, "shortest_distance_across_A": 1.96, "interface_dipole_eV": -0.39, "alignment": "staggered (type II), with the lower conduction edge in NbBO₄ and the higher valence edge in MgGeAs₂"}, "standard_errors": {}, "definitions": {"valence_offset_eV": "The film's valence edge less the substrate's.", "conduction_offset_eV": "The film's conduction edge less the substrate's.", "work_of_separation_J_per_m2": "The energy to part the interface into two relaxed slabs, with the film still strained.", "shortest_distance_across_A": "The shortest distance between an atom of the substrate and one of the film.", "interface_dipole_eV": "How far joining raises the film's levels against the substrate's, from where a common vacuum level puts them."}, "search": ["the learned potential PET-MAD, with D3's dispersion, relaxed 32 placings of 2 pairs of endings, and has a work of separation of 0.81 J/m² for this one", "NbBO₄ ends, before relaxing and in one cell of its face, in O₂, Nb₂B₂O₄ at 1.1 Å, O₂ at 2.2 Å", "MgGeAs₂ ends, before relaxing and in one cell of its face, in As₂, Mg₂Ge₂ at 1.5 Å, As₄ at 3.0 Å (the cut goes through a plane of As₄, and leaves it partly filled, with As₂)"], "other_endings": ["in the same DFT with MgGeAs₂ ending in MgGe, As₄ at 1.5 Å, Mg₂Ge₂ at 3.0 Å (the cut goes through a plane of Mg₂Ge₂, and leaves it partly filled, with MgGe), which ranks 0.30 J/m² behind: valence offset +3.67 eV, conduction offset +0.88 eV, dipole −0.03 eV and work of separation 0.78 J/m², with a bare ionisation energy of 5.13 eV for MgGeAs₂ and Ge–O nearest across (its joined cell's furthest atom, of Mg, moved 0.82 Å; less sure, for a rearranged bare slab)"], "bonding": "shortest distance across 1.96 Å (Ge–O, the film's atom first); contacts within 1.17 times their covalent radii and 0.7 Å of both atoms' shortest: Ge–O 1.5 per nm² at 1.96 Å, Mg–O 8.8 per nm² at 2.00–2.33 Å, As–Nb 4.4 per nm² at 2.73–2.83 Å, Ge–Nb 1.5 per nm² at 2.90 Å", "structure": {"cell_A": [[0.0, 6.216, 0.0], [-10.964, 0.0, 0.0], [0.0, 0.0, 56.0]], "symbols": "O O Nb Nb B B O O O O O O O O Nb Nb B B O O O O O O O O Nb Nb B B O O O O O O O O Nb Nb B B O O O O O O O O Nb Nb B B O O O O O O O O Nb Nb B B O O O O O O O O Nb Nb B B O O O O O O O O Nb Nb B B O O O O O O O O Nb Nb B B O O O O O O O O Nb Nb B B O O O O O O O O Nb Nb B B O O O O O O O O Nb Nb B B O O O O O O As As Mg Mg Ge Ge As As As As Mg Mg Ge Ge As As As As Mg Mg Ge Ge As As As As Mg Mg Ge Ge As As As As Mg Mg Ge Ge As As As As Mg Mg Ge Ge As As As As Mg Mg Ge Ge As As As As Mg Mg Ge Ge As As", "substrate_atoms": 144, "positions_from_the_learned_potential_A": [[-1.08, 3.11, 7.06], [-0.29, 0.0, 7.06], [-4.2, 6.21, 8.18], [-2.65, 3.11, 8.18], [-5.5, 3.1, 8.02], [-1.35, 6.21, 8.03], [-4.49, 2.02, 8.01], [-2.36, 1.08, 8.01], [-4.49, 4.19, 8.0], [-2.36, 5.13, 8.0], [-0.47, 6.21, 9.28], [-0.9, 3.11, 9.28], [-3.71, 6.21, 10.14], [-3.14, 3.11, 10.14], [-1.36, 3.11, 11.26], [-5.49, 0.0, 11.26], [-2.75, 6.22, 11.26], [-4.11, 3.11, 11.26], [-1.79, 5.1, 11.27], [-5.06, 4.22, 11.27], [-1.79, 1.11, 11.27], [-5.06, 2.0, 11.27], [-3.15, 3.11, 12.37], [-3.7, 0.0, 12.37], [-0.96, 3.11, 13.25], [-0.41, 0.0, 13.25], [-4.11, 0.0, 14.37], [-2.74, 3.11, 14.37], [-5.48, 3.11, 14.37], [-1.37, 0.0, 14.37], [-4.52, 2.0, 14.37], [-2.33, 1.11, 14.37], [-4.52, 4.22, 14.37], [-2.33, 5.11, 14.37], [-0.41, 0.0, 15.48], [-0.96, 3.11, 15.48], [-3.7, 0.0, 16.36], [-3.15, 3.11, 16.36], [-1.37, 3.11, 17.47], [-5.48, 0.0, 17.47], [-2.74, 0.0, 17.47], [-4.11, 3.11, 17.47], [-1.78, 5.11, 17.47], [-5.07, 4.22, 17.47], [-1.78, 1.11, 17.47], [-5.07, 2.0, 17.47], [-3.15, 3.11, 18.58], [-3.7, 0.0, 18.58], [-0.96, 3.11, 19.47], [-0.41, 0.0, 19.47], [-4.11, 6.21, 20.55], [-2.74, 3.11, 20.58], [-5.48, 3.11, 20.58], [-1.37, 6.21, 20.57], [-4.54, 1.99, 20.59], [-2.31, 1.11, 20.58], [-4.54, 4.22, 20.56], [-2.32, 5.11, 20.55], [-0.37, 6.16, 21.68], [-0.96, 3.16, 21.69], [-3.7, 6.13, 22.51], [-3.2, 3.16, 22.54], [-1.46, 3.1, 23.72], [-5.46, 0.02, 23.62], [-2.71, 6.2, 23.59], [-4.1, 3.14, 23.71], [-1.73, 5.14, 23.78], [-5.11, 4.23, 23.71], [-1.81, 1.09, 23.41], [-5.09, 2.03, 23.71], [-3.17, 3.12, 24.78], [-3.69, 0.0, 24.69], [-6.57, 3.11, 7.06], [-5.77, 0.0, 7.06], [-9.68, 6.21, 8.18], [-8.14, 3.11, 8.18], [-0.02, 3.1, 8.02], [-6.83, 6.21, 8.03], [-9.97, 2.02, 8.01], [-7.84, 1.08, 8.01], [-9.98, 4.19, 8.0], [-7.84, 5.13, 8.0], [-5.95, 6.21, 9.28], [-6.39, 3.11, 9.28], [-9.2, 6.21, 10.14], [-8.62, 3.11, 10.14], [-6.84, 3.11, 11.26], [-0.01, 0.0, 11.26], [-8.23, 6.22, 11.26], [-9.59, 3.11, 11.26], [-7.28, 5.1, 11.27], [-10.54, 4.22, 11.27], [-7.28, 1.11, 11.27], [-10.54, 2.0, 11.27], [-8.64, 3.11, 12.37], [-9.18, 0.0, 12.37], [-6.44, 3.11, 13.25], [-5.89, 0.0, 13.25], [-9.59, 0.0, 14.37], [-8.22, 3.11, 14.37], [0.0, 3.11, 14.37], [-6.85, 0.0, 14.37], [-10.01, 2.0, 14.37], [-7.81, 1.11, 14.37], [-10.01, 4.22, 14.37], [-7.81, 5.11, 14.37], [-5.89, 0.0, 15.48], [-6.44, 3.11, 15.48], [-9.18, 0.0, 16.36], [-8.64, 3.11, 16.36], [-6.85, 3.11, 17.47], [0.0, 0.0, 17.47], [-8.22, 0.0, 17.47], [-9.59, 3.11, 17.47], [-7.26, 5.11, 17.47], [-10.55, 4.22, 17.47], [-7.26, 1.11, 17.47], [-10.55, 2.0, 17.47], [-8.64, 3.11, 18.58], [-9.18, 0.0, 18.58], [-6.44, 3.11, 19.47], [-5.89, 0.0, 19.47], [-9.58, 6.21, 20.57], [-8.24, 3.11, 20.57], [-0.02, 3.11, 20.59], [-6.86, 0.0, 20.56], [-10.01, 2.0, 20.62], [-7.81, 1.12, 20.58], [-10.0, 4.21, 20.56], [-7.81, 5.11, 20.56], [-5.93, 6.21, 21.69], [-6.46, 3.11, 21.7], [-9.14, 6.16, 22.62], [-8.64, 3.23, 22.61], [-6.88, 3.13, 23.68], [-10.94, 0.05, 23.65], [-8.25, 6.21, 23.81], [-9.58, 3.14, 23.76], [-7.25, 5.13, 23.9], [-10.57, 4.23, 23.92], [-7.26, 1.12, 23.81], [-10.52, 2.03, 23.58], [-8.63, 3.01, 24.87], [-9.22, 0.08, 24.88], [-7.63, 2.19, 48.94], [-9.24, 0.35, 48.78], [-1.73, 3.55, 46.98], [-5.86, 1.36, 47.22], [-8.36, 4.16, 47.42], [-10.95, 1.52, 47.41], [-9.58, 2.8, 45.81], [-1.19, 5.97, 46.11], [-6.66, 5.4, 46.1], [-3.93, 2.58, 45.89], [-8.07, 1.0, 44.56], [-0.03, 4.33, 44.37], [-2.62, 0.97, 44.54], [-5.31, 4.14, 44.52], [-3.97, 5.69, 43.18], [-6.71, 2.75, 43.05], [-1.23, 2.4, 43.05], [-9.45, 5.69, 42.92], [-2.58, 4.13, 41.59], [-5.36, 1.02, 41.59], [-8.1, 4.13, 41.59], [-10.81, 1.02, 41.59], [-9.45, 2.58, 40.26], [-1.23, 5.86, 40.13], [-6.71, 5.51, 40.13], [-3.97, 2.58, 40.0], [-8.06, 1.03, 38.67], [-10.84, 4.13, 38.67], [-2.61, 1.02, 38.67], [-5.33, 4.13, 38.67], [-3.97, 5.69, 37.34], [-6.71, 2.75, 37.21], [-1.23, 2.4, 37.21], [-9.45, 5.69, 37.08], [-2.58, 4.13, 35.75], [-5.36, 1.02, 35.75], [-8.1, 4.13, 35.75], [-10.81, 1.02, 35.75], [-9.45, 2.58, 34.42], [-1.23, 5.86, 34.29], [-6.71, 5.51, 34.29], [-3.97, 2.58, 34.16], [-8.06, 1.03, 32.83], [-10.84, 4.13, 32.83], [-2.61, 1.02, 32.83], [-5.33, 4.13, 32.83], [-3.97, 5.69, 31.5], [-6.71, 2.75, 31.37], [-1.23, 2.4, 31.37], [-9.45, 5.69, 31.24], [-2.61, 4.12, 30.01], [-5.54, 0.9, 29.81], [-8.01, 4.2, 29.89], [-10.76, 1.03, 29.9], [-9.34, 2.59, 28.6], [-1.3, 5.85, 28.59], [-6.94, 5.51, 28.14], [-4.16, 2.74, 28.51], [-9.01, 1.53, 26.15], [-0.09, 3.97, 27.26], [-2.71, 1.2, 27.34], [-5.58, 3.8, 26.76], [-4.63, 6.07, 26.32], [-0.83, 1.82, 25.96]], "relaxed_positions_A": [[-1.08, 3.11, 7.06], [-0.29, 0.0, 7.06], [-4.2, 6.21, 8.18], [-2.65, 3.11, 8.18], [-5.5, 3.1, 8.02], [-1.35, 6.21, 8.03], [-4.49, 2.02, 8.01], [-2.36, 1.08, 8.01], [-4.49, 4.19, 8.0], [-2.36, 5.13, 8.0], [-0.47, 6.21, 9.28], [-0.9, 3.11, 9.28], [-3.71, 6.21, 10.14], [-3.14, 3.11, 10.14], [-1.36, 3.11, 11.26], [-5.49, 0.0, 11.26], [-2.75, 6.22, 11.26], [-4.11, 3.11, 11.26], [-1.79, 5.1, 11.27], [-5.06, 4.22, 11.27], [-1.79, 1.11, 11.27], [-5.06, 2.0, 11.27], [-3.15, 3.11, 12.37], [-3.7, 0.0, 12.37], [-0.96, 3.11, 13.25], [-0.41, 0.0, 13.25], [-4.11, 0.0, 14.37], [-2.74, 3.11, 14.37], [-5.48, 3.11, 14.37], [-1.37, 0.0, 14.37], [-4.52, 2.0, 14.37], [-2.33, 1.11, 14.37], [-4.52, 4.22, 14.37], [-2.33, 5.11, 14.37], [-0.41, 0.0, 15.48], [-0.96, 3.11, 15.48], [-3.7, 0.0, 16.36], [-3.15, 3.11, 16.36], [-1.37, 3.11, 17.47], [-5.48, 0.0, 17.47], [-2.74, 0.0, 17.47], [-4.11, 3.11, 17.47], [-1.78, 5.11, 17.47], [-5.07, 4.22, 17.47], [-1.78, 1.11, 17.47], [-5.07, 2.0, 17.47], [-3.15, 3.11, 18.58], [-3.7, 0.0, 18.58], [-0.96, 3.11, 19.47], [-0.41, 0.0, 19.47], [-4.12, 6.22, 20.59], [-2.74, 3.12, 20.58], [-5.47, 3.1, 20.57], [-1.38, 6.22, 20.57], [-4.53, 1.99, 20.57], [-2.32, 1.11, 20.59], [-4.54, 4.22, 20.56], [-2.34, 5.12, 20.57], [-0.39, 6.18, 21.67], [-0.96, 3.18, 21.69], [-3.7, 6.15, 22.6], [-3.2, 3.13, 22.53], [-1.46, 3.14, 23.71], [-5.41, -0.01, 23.74], [-2.7, 6.27, 23.66], [-4.07, 3.13, 23.72], [-1.72, 5.19, 23.79], [-5.06, 4.21, 23.69], [-1.8, 1.15, 23.41], [-5.07, 2.0, 23.76], [-3.11, 3.15, 24.77], [-3.56, 0.15, 24.84], [-6.57, 3.11, 7.06], [-5.77, 0.0, 7.06], [-9.68, 6.21, 8.18], [-8.14, 3.11, 8.18], [-0.02, 3.1, 8.02], [-6.83, 6.21, 8.03], [-9.97, 2.02, 8.01], [-7.84, 1.08, 8.01], [-9.98, 4.19, 8.0], [-7.84, 5.13, 8.0], [-5.95, 6.21, 9.28], [-6.39, 3.11, 9.28], [-9.2, 6.21, 10.14], [-8.62, 3.11, 10.14], [-6.84, 3.11, 11.26], [-0.01, 0.0, 11.26], [-8.23, 6.22, 11.26], [-9.59, 3.11, 11.26], [-7.28, 5.1, 11.27], [-10.54, 4.22, 11.27], [-7.28, 1.11, 11.27], [-10.54, 2.0, 11.27], [-8.64, 3.11, 12.37], [-9.18, 0.0, 12.37], [-6.44, 3.11, 13.25], [-5.89, 0.0, 13.25], [-9.59, 0.0, 14.37], [-8.22, 3.11, 14.37], [0.0, 3.11, 14.37], [-6.85, 0.0, 14.37], [-10.01, 2.0, 14.37], [-7.81, 1.11, 14.37], [-10.01, 4.22, 14.37], [-7.81, 5.11, 14.37], [-5.89, 0.0, 15.48], [-6.44, 3.11, 15.48], [-9.18, 0.0, 16.36], [-8.64, 3.11, 16.36], [-6.85, 3.11, 17.47], [0.0, 0.0, 17.47], [-8.22, 0.0, 17.47], [-9.59, 3.11, 17.47], [-7.26, 5.11, 17.47], [-10.55, 4.22, 17.47], [-7.26, 1.11, 17.47], [-10.55, 2.0, 17.47], [-8.64, 3.11, 18.58], [-9.18, 0.0, 18.58], [-6.44, 3.11, 19.47], [-5.89, 0.0, 19.47], [-9.58, 6.21, 20.58], [-8.23, 3.11, 20.57], [-0.01, 3.12, 20.59], [-6.85, -0.0, 20.59], [-10.01, 2.0, 20.6], [-7.81, 1.11, 20.59], [-9.99, 4.22, 20.56], [-7.8, 5.1, 20.57], [-5.92, 6.22, 21.72], [-6.43, 3.09, 21.7], [-9.13, 6.16, 22.62], [-8.62, 3.21, 22.6], [-6.85, 3.12, 23.67], [-10.95, 0.09, 23.64], [-8.23, 6.14, 23.77], [-9.59, 3.1, 23.69], [-7.24, 5.08, 23.81], [-10.57, 4.22, 23.99], [-7.27, 1.08, 23.92], [-10.5, 2.02, 23.47], [-8.7, 3.04, 24.86], [-9.18, -0.05, 24.91], [-7.94, 1.58, 48.33], [-9.55, -0.27, 48.17], [-2.04, 2.93, 46.36], [-6.17, 0.74, 46.6], [-8.66, 3.55, 46.81], [-11.26, 0.9, 46.8], [-9.89, 2.18, 45.19], [-1.5, 5.35, 45.5], [-6.97, 4.78, 45.48], [-4.24, 1.96, 45.28], [-8.38, 0.38, 43.94], [-0.34, 3.71, 43.75], [-2.93, 0.35, 43.93], [-5.62, 3.52, 43.91], [-4.28, 5.07, 42.57], [-7.02, 2.13, 42.44], [-1.54, 1.78, 42.44], [-9.76, 5.07, 42.3], [-2.89, 3.51, 40.98], [-5.67, 0.41, 40.97], [-8.4, 3.51, 40.98], [-11.12, 0.4, 40.98], [-9.76, 1.96, 39.65], [-1.54, 5.24, 39.52], [-7.02, 4.89, 39.52], [-4.28, 1.96, 39.38], [-8.37, 0.41, 38.06], [-11.15, 3.51, 38.06], [-2.92, 0.4, 38.06], [-5.64, 3.51, 38.06], [-4.28, 5.07, 36.73], [-7.02, 2.13, 36.6], [-1.54, 1.78, 36.6], [-9.76, 5.07, 36.46], [-2.89, 3.51, 35.14], [-5.67, 0.41, 35.14], [-8.4, 3.51, 35.14], [-11.12, 0.4, 35.14], [-9.76, 1.96, 33.81], [-1.54, 5.24, 33.68], [-7.02, 4.89, 33.68], [-4.28, 1.96, 33.54], [-8.37, 0.41, 32.22], [-11.15, 3.51, 32.22], [-2.92, 0.4, 32.22], [-5.64, 3.51, 32.22], [-4.28, 5.07, 30.89], [-7.02, 2.13, 30.76], [-1.54, 1.78, 30.76], [-9.76, 5.07, 30.63], [-2.8, 3.59, 29.27], [-5.79, 0.28, 29.24], [-8.53, 3.4, 29.41], [-11.2, 0.31, 29.22], [-10.08, 2.09, 27.81], [-1.35, 5.04, 27.62], [-7.56, 4.91, 27.67], [-4.39, 2.04, 27.91], [-8.31, 1.4, 25.98], [1.28, 4.48, 25.99], [-2.83, 0.6, 26.6], [-6.08, 3.1, 26.46], [-5.44, 5.42, 26.46], [-0.78, 1.62, 25.87]], "largest_force_eV_per_A": 0.031}, "notes_on_the_results": {"known_limit": "Our DFT code often warns that a k-mesh, which is shifted off Γ, lacks the crystal's symmetry. For 107 bulk crystals with that warning, the HSE06 gaps were within 0.1 eV of VASP's. Its effect on the slabs is untested. ", "warnings": ["MgGeAs₂'s bare levels, and so the dipole, are those of its partly filled plane, and may be far from a real surface's. So may the line-up, where the crystals hardly bond.", "The joined cell has rearranged, moving an atom of As in MgGeAs₂ by 1.9 Å, and another search could end elsewhere.", "The crystals have begun to react or mix, and the values include that. These atoms have lost at least half of their shortest bonds to their own crystal, and are bonded to the other: 1 As of MgGeAs₂ (from Mg to Nb)."]}, "run_times": ["structure search with the learned potential PET-MAD and D3 (208 atoms): 860 s on 16 vCPUs (AMD EPYC).", "r²SCAN+rVV10 potentials and edges of a bulk crystal in our DFT code, 2 runs (8 to 12 atoms): 6 s each on 16 vCPUs (AMD EPYC).", "HSE06 band edges of a bulk crystal in our DFT code, 2 runs (8 to 12 atoms): 11 to 21 s each on 16 vCPUs (AMD EPYC).", "r²SCAN+rVV10 relaxation of a slab in our DFT code, 6 runs (64 to 208 atoms): 95 to 3,377 s each on 16 vCPUs (Intel Xeon).", "r²SCAN+rVV10 single point of a slab in our DFT code, 5 runs (64 to 208 atoms): 38 to 384 s each on 16 vCPUs (Intel Xeon)."]}